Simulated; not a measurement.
{"series": "The cleavage of hcp crystals on (0 0 0 1), with Y on their sites, 1 in 4 cells", "what_changes": "the crystal", "about": "These values are gathered from the members' own records, and the series may have further members that aren't given here. A pair of members is compared in the methods that have both. The methods disagree on it if two put it in opposite orders, each by more than any stated margin, and it's otherwise too close to tell if one is within that margin. Signs are counted likewise. A percentage is null where the mean size is within the margin. Agreement between methods doesn't show that they're right.", "quantities": [{"quantity": "the change in the relaxed work of separation, in eV for each guest", "methods_and_checks": [{"for": ["Co"], "about": "The work of separation is the energy to part the crystal at a cut, per unit area, and so is the sum of the two new faces' energies. The rigid one moves the two sides apart with no atom relaxed, and the traction is its slope with the opening. The relaxed work's change for each guest is the guest's energy on the new face less that in the crystal, which is the segregation energy in Rice and Wang's theory of embrittlement. A negative one weakens the crystal. The number of guests is fixed, as in a fast fracture, and every cell is neutral. PBEsol relaxed a member in VASP 6.6.1 (a patched build), and any other functional is a single point on its structures, strained to its own lattice but for HSE06 and r²SCAN+rVV10. On the cases calculated so far, the main method missed its check against published measurements, most of them taken from abstracts or at second hand: against solutes' measured enthalpies of segregation to elements' surfaces, the sign was right in 63 of 69. The size was off by 85% (0.33 eV) at the median of 30, and typically 1.7 times the measured one, and the order was right in 87% of the pairs whose measurements differ by over 30%."}, {"for": ["Ru"], "about": "The work of separation is the energy to part the crystal at a cut, per unit area, and so is the sum of the two new faces' energies. The rigid one moves the two sides apart with no atom relaxed, and the traction is its slope with the opening. The relaxed work's change for each guest is the guest's energy on the new face less that in the crystal, which is the segregation energy in Rice and Wang's theory of embrittlement. A negative one weakens the crystal. The number of guests is fixed, as in a fast fracture, and every cell is neutral. r²SCAN relaxed a member in VASP 6.6.1 (a patched build), and any other functional is a single point on its structures, strained to its own lattice but for HSE06 and r²SCAN+rVV10. On the cases calculated so far, the main method missed its check against published measurements, most of them taken from abstracts or at second hand: against solutes' measured enthalpies of segregation to elements' surfaces, the sign was right in 63 of 69. The size was off by 85% (0.33 eV) at the median of 30, and typically 1.7 times the measured one, and the order was right in 87% of the pairs whose measurements differ by over 30%."}], "members": [{"member": "Co", "PBEsol": -3.12, "r2SCAN": -3.24, "RPBE": -2.76, "r2SCAN+rVV10": -3.32}, {"member": "Ru", "r2SCAN": -2.77, "PBEsol": -2.85, "RPBE": -2.53, "r2SCAN+rVV10": -2.85}], "agreement": {"margin": 0.03, "all methods": {"on_each_member's_sign": {"agree": 2, "disagree": 0}, "on_each_pair's_order": {"agree": 1, "disagree": 0}}, "r2SCAN against PBEsol": {"on_each_member's_sign": {"agree": 2, "disagree": 0}, "on_each_pair's_order": {"agree": 1, "disagree": 0}, "mean_difference": -0.02, "mean_absolute_difference_as_percent_of_the_mean_size": 3.4, "mean_absolute_difference_in_changes_between_members_as_percent_of_their_mean_size": 74.1}, "RPBE against PBEsol": {"on_each_member's_sign": {"agree": 2, "disagree": 0}, "on_each_pair's_order": {"agree": 1, "disagree": 0}, "mean_difference": 0.34, "mean_absolute_difference_as_percent_of_the_mean_size": 11.4, "mean_absolute_difference_in_changes_between_members_as_percent_of_their_mean_size": 14.8}, "r2SCAN+rVV10 against PBEsol": {"on_each_member's_sign": {"agree": 2, "disagree": 0}, "on_each_pair's_order": {"agree": 1, "disagree": 0}, "mean_difference": -0.1, "mean_absolute_difference_as_percent_of_the_mean_size": 3.4, "mean_absolute_difference_in_changes_between_members_as_percent_of_their_mean_size": 74.1}}}, {"quantity": "the change in the peak of the rigid traction, in per cent", "methods_and_checks": [{"for": ["Co"], "about": "The work of separation is the energy to part the crystal at a cut, per unit area, and so is the sum of the two new faces' energies. The rigid one moves the two sides apart with no atom relaxed, and the traction is its slope with the opening. The relaxed work's change for each guest is the guest's energy on the new face less that in the crystal, which is the segregation energy in Rice and Wang's theory of embrittlement. A negative one weakens the crystal. The number of guests is fixed, as in a fast fracture, and every cell is neutral. PBEsol relaxed a member in VASP 6.6.1 (a patched build), and any other functional is a single point on its structures, strained to its own lattice but for HSE06 and r²SCAN+rVV10. On the cases calculated so far, the main method missed its check against published measurements, most of them taken from abstracts or at second hand: against solutes' measured enthalpies of segregation to elements' surfaces, the sign was right in 63 of 69. The size was off by 85% (0.33 eV) at the median of 30, and typically 1.7 times the measured one, and the order was right in 87% of the pairs whose measurements differ by over 30%."}, {"for": ["Ru"], "about": "The work of separation is the energy to part the crystal at a cut, per unit area, and so is the sum of the two new faces' energies. The rigid one moves the two sides apart with no atom relaxed, and the traction is its slope with the opening. The relaxed work's change for each guest is the guest's energy on the new face less that in the crystal, which is the segregation energy in Rice and Wang's theory of embrittlement. A negative one weakens the crystal. The number of guests is fixed, as in a fast fracture, and every cell is neutral. r²SCAN relaxed a member in VASP 6.6.1 (a patched build), and any other functional is a single point on its structures, strained to its own lattice but for HSE06 and r²SCAN+rVV10. On the cases calculated so far, the main method missed its check against published measurements, most of them taken from abstracts or at second hand: against solutes' measured enthalpies of segregation to elements' surfaces, the sign was right in 63 of 69. The size was off by 85% (0.33 eV) at the median of 30, and typically 1.7 times the measured one, and the order was right in 87% of the pairs whose measurements differ by over 30%."}], "members": [{"member": "Co", "PBEsol": -20.4, "r2SCAN": -23.2, "RPBE": -20.3, "r2SCAN+rVV10": -22.3}, {"member": "Ru", "r2SCAN": -18.4, "PBEsol": -17.6, "RPBE": -18.8, "r2SCAN+rVV10": -17.8}], "agreement": {"margin": 1.0, "all methods": {"on_each_member's_sign": {"agree": 2, "disagree": 0}, "on_each_pair's_order": {"agree": 1, "disagree": 0}}, "r2SCAN against PBEsol": {"on_each_member's_sign": {"agree": 2, "disagree": 0}, "on_each_pair's_order": {"agree": 1, "disagree": 0}, "mean_difference": -1.8, "mean_absolute_difference_as_percent_of_the_mean_size": 9.5, "mean_absolute_difference_in_changes_between_members_as_percent_of_their_mean_size": 71.4}, "RPBE against PBEsol": {"on_each_member's_sign": {"agree": 2, "disagree": 0}, "on_each_pair's_order": {"agree": 1, "disagree": 0}, "mean_difference": -0.55, "mean_absolute_difference_as_percent_of_the_mean_size": 3.4, "mean_absolute_difference_in_changes_between_members_as_percent_of_their_mean_size": 46.4}, "r2SCAN+rVV10 against PBEsol": {"on_each_member's_sign": {"agree": 2, "disagree": 0}, "on_each_pair's_order": {"agree": 1, "disagree": 0}, "mean_difference": -1.05, "mean_absolute_difference_as_percent_of_the_mean_size": 5.5, "mean_absolute_difference_in_changes_between_members_as_percent_of_their_mean_size": 60.7}}}]}